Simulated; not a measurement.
{"formula": "CaSc3Pt4", "space_group": "P4/mmm", "property": "plasma frequency and Fermi velocity", "method": {"name": "r²SCAN", "program": "The DFT code and BoltzTraP2 26.3.1", "known_error": "In our tests on 28 metals, its plasma frequencies missed the measured ones by 13% in the median and were mostly too high, most of all in the magnets Fe and FeSn, at 1.7 and 2.6 times the measured."}, "notes": ["BoltzTraP2 interpolated the bands from 144 irreducible k-points. The sums over the Fermi surface are at 300 K, without spin–orbit coupling. The plasma frequency is Drude's, unscreened. All electrons are taken to have one mean free path λ, which isn't calculated. Correlations that make electrons heavier are left out."], "values": {"plasma_frequency_eV": 5.78, "rms_fermi_velocity_1e5_m_per_s": 6.9, "resistivity_times_mean_free_path_1e-16_ohm_m2": 10.8, "lowest_plasma_frequency_eV": 4.88, "highest_plasma_frequency_eV": 6.19, "resistivity_times_mean_free_path_along_best_axis_1e-16_ohm_m2": 9.72, "resistivity_times_mean_free_path_along_worst_axis_1e-16_ohm_m2": 13.9}, "structure": {"cell": {"a": 3.304, "c": 13.601}, "sites": [["Ca", "1a", 0, 0, 0], ["Sc", "1b", 0, 0, 0.5], ["Sc", "2g", 0, 0, 0.2584], ["Pt", "2h", 0.5, 0.5, 0.1526], ["Pt", "2h", 0.5, 0.5, 0.3839]], "relaxed_in": "r²SCAN", "starting_structure": "a guess, made by putting other elements into another crystal's structure, and relaxing or resizing it with learned potentials"}, "ground_state": {"method": "r²SCAN", "program": "dft", "energy_above_hull_meV_per_atom": 0, "magnetic_order": "none"}, "notes_on_the_results": {"notes": ["The plasma frequency is 6.19 eV in the ab plane and 4.88 along c, with a root mean square of 5.78. On their own k-mesh, these sums have 0.50 states per eV and atom at the Fermi level.", "The resistivity times λ is 9.72 × 10⁻¹⁶ Ω m² in the ab plane and 13.9 along c, with a harmonic mean of 10.8."]}, "run_times": {"this_property": ["r²SCAN single point with band energies, 2 runs (8 atoms, 288 k-points): 18 s (bands at 63 k-points) and 25 s (bands at 144 k-points) on 4 vCPUs (AMD EPYC).", "r²SCAN single point with band energies (8 atoms, 288 k-points, bands at 320 k-points): 17 s on 16 vCPUs (AMD EPYC).", "BoltzTraP2, band interpolation and Boltzmann transport, 2 runs (8 atoms): 15 s (6 bands, 63 irreducible k-points) and 15 s (8 bands, 144 irreducible k-points) on 4 vCPUs (Intel Xeon).", "Together these used 9.4 vCPU-minutes."]}}